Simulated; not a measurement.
{"property": "segregation of a dopant, solute or vacancy to a planar fault", "host": "InP", "host_structure": "zinc-blende", "fault": "intrinsic stacking fault on (1 1 1)", "guest": "Al on a site of In, neutral", "series": ["Guests on sites of In at the intrinsic stacking fault on (1 1 1) in zinc-blende InP"], "definition": "A segregation energy is that of the cell with the guest at a site, less that with it at the reference, 13.3 Å from the fault's middle. A negative one means that the fault binds the guest. The record is for this charge alone, which needn't be the stable one.", "method": "r²SCAN in VASP 6.6.1, with plane waves and PAW, in a fixed periodic cell of 192 sites, in which the faults lie 27 Å apart and the guest 14.6 Å from its images. The learned potential PET-MAD, which knows no charge, relaxed 20 starts, with the guest or its neighbours pushed off each site. r²SCAN relaxed every atom, from each ideal site, shaken and without symmetry. It took the PAW files P, In and Al, and our own optimiser moved the atoms. Any Bader charges are critic2's, on VASP's grid, and any moments are within the PAW spheres. The plane waves had a cutoff of 350 eV, with Gaussian smearing of 0.01 eV, and energies are taken to zero width. The k-mesh was 2×2×1, shifted off Γ. Each final structure was run with and without spin, unless it had closed shells and a gap of over 0.4 eV, and the lower state kept. HSE06 and PBEsol repeated the main sites as single points on r²SCAN's structures, at 350 and 350 eV. The structures were scaled by 0.998 for PBEsol, which brings the pure host to that functional's own volume. HSE06 began from r²SCAN's spin, at the one k-point (¼, ¼, ¼) and with a coarser grid for the orbitals, and its energies add r²SCAN's change from those to its own mesh and grid. There is no spin–orbit coupling, and no vibration or temperature. Neighbours are listed out to 3.14 Å, or to 1.22 times the nearest one's distance if that is more. The clean fault's and the perfect crystal's values are from smaller cells, with their own meshes and cutoffs.", "known_errors": "No segregation energy has been checked against a measurement. Wider or longer cells moved ten guests' energies by 0.003 eV (3%) on average, and at most by 0.019. A search with about three times the starts, and harder shakes, changed one of 32 cases drawn at random by over 0.01 eV: an interstitial H, by 0.08. None of those guests had a lone pair. Any checks and tests that are quoted were made in another program, our DFT code, on like cells. On 33 cases in semiconductors, the two programs' segregation energies differed on average by 0.005 eV (2%) in r²SCAN and 0.004 (2%) in HSE06, and at most by 0.04 of 1.5 eV.", "segregation_energy_on_the_site_nearest_the_fault's_middle_eV": {"r2SCAN": 0.014, "HSE06": 0.01, "PBEsol": 0.009}, "agreement": "A method is within 0.01 of zero, so the sign is unsure. They span 0.005, or 45% of their mean size.", "lowest_site_near_the_fault": {"height_ang": 3.87, "segregation_energy_eV": {"r2SCAN": -0.003, "HSE06": -0.004, "PBEsol": -0.005}}, "sites": [{"height_ang": 0.43, "segregation_energy_eV": {"r2SCAN": 0.014, "HSE06": 0.01, "PBEsol": 0.009}, "r2SCAN": {"without_the_guest": {"stacking": "hexagonal", "neighbours_ang": "3 P at 2.576, 1 P at 2.581"}, "neighbours_ang": "3 P at 2.406, 1 P at 2.413", "move_off_the_site_ang": 0.0, "bader_charge_e": 2.1, "gap_on_a_mesh_that_misses_the_band_edges_eV": 1.82}}, {"height_ang": -3.01, "segregation_energy_eV": {"r2SCAN": 0.016, "HSE06": 0.014, "PBEsol": 0.014}, "r2SCAN": {"without_the_guest": {"stacking": "hexagonal", "neighbours_ang": "3 P at 2.576, 1 P at 2.581"}, "neighbours_ang": "4 P at 2.407", "move_off_the_site_ang": 0.0, "bader_charge_e": 2.1, "gap_on_a_mesh_that_misses_the_band_edges_eV": 1.82}}, {"height_ang": 3.87, "segregation_energy_eV": {"r2SCAN": -0.003, "HSE06": -0.004, "PBEsol": -0.005}, "r2SCAN": {"without_the_guest": {"stacking": "cubic", "neighbours_ang": "4 P at 2.574"}, "neighbours_ang": "4 P at 2.403", "move_off_the_site_ang": 0.0, "bader_charge_e": 2.1, "gap_on_a_mesh_that_misses_the_band_edges_eV": 1.82}}, {"height_ang": 10.73, "segregation_energy_eV": {"r2SCAN": 0.0}, "r2SCAN": {"without_the_guest": {"stacking": "cubic", "neighbours_ang": "4 P at 2.575"}, "neighbours_ang": "4 P at 2.405", "move_off_the_site_ang": 0.0, "bader_charge_e": 2.1, "gap_on_a_mesh_that_misses_the_band_edges_eV": 1.81}}, {"height_ang": -13.32, "role": "the reference", "stands_at_eV": 0.0, "r2SCAN": {"without_the_guest": {"stacking": "cubic", "neighbours_ang": "4 P at 2.575"}, "neighbours_ang": "4 P at 2.404", "move_off_the_site_ang": 0.0, "bader_charge_e": 2.1, "gap_on_a_mesh_that_misses_the_band_edges_eV": 1.81}}], "change_in_the_fault's_energy_for_each_percent_of_those_sites_mJ_per_m2": {"about": "It's an estimate for dilute guests spread at random, with no segregation. One part sums the energies on the 3 atomic planes of In nearest the fault, and is uncertain by about 0.2, from the reference alone. The other is from the fault's own stress, as each per cent changes the lattice by −0.086%, taken as alike along all axes.", "r2SCAN": 0.0, "its_parts": {"from_the_sites": 0.3, "from_the_lattice": -0.3}}, "relaxation_volume_at_the_reference_from_the_cell's_pressure_r2SCAN_ang3": -13.6, "clean_fault_r2SCAN": {"energy_mJ_per_m2": 17.8, "expansion_along_the_normal_ang": 0.016, "volume_for_each_site_ang3": 26.3}, "perfect_crystal_r2SCAN": {"space_group": "F-43m (216)", "unstrained_cell_to_which_the_indices_refer": {"a_ang": 5.946, "b_ang": 5.946, "c_ang": 5.946, "alpha": 90.0, "beta": 90.0, "gamma": 90.0}, "bulk_modulus_at_fixed_shape_and_sites_GPa": 70, "unstrained_gap_on_its_own_denser_mesh_eV": 0.94}, "structures_r2SCAN": {"about": "The atoms are those nearest the guest, in Å from it, with z along the fault's normal.", "cell_ang": [[12.614, -7.283, 0.0], [0.0, 14.566, 0.0], [0.0, 0.0, 27.482]], "at_a_height_of_0.43_ang": ["Al 0.000 0.000 0.000", "P -1.964 -1.134 -0.801", "P -0.002 2.269 -0.800", "P 1.964 -1.136 -0.801", "P 0.001 0.003 2.413", "In 2.074 -1.199 -3.395", "In 4.155 0.005 0.004", "In -0.003 2.398 -3.394", "In 2.081 3.598 0.003", "In 2.072 -3.603 0.004", "In -2.079 -1.198 -3.396", "In -2.074 -1.196 3.400", "In -4.158 0.003 0.002", "In -2.078 -3.602 0.003", "In -2.085 3.598 0.003", "In 2.076 -1.199 3.400", "In -0.001 2.400 3.401", "P -0.002 0.000 -4.318"], "at_the_reference": ["Al 0.000 0.000 0.000", "P -0.001 0.000 2.403", "P 1.964 1.135 -0.798", "P 0.000 -2.269 -0.798", "P -1.965 1.134 -0.799", "In 0.000 -2.397 -3.388", "In 2.076 1.199 -3.388", "In 2.076 -1.199 3.389", "In -2.077 1.199 -3.389", "In -0.002 2.398 3.389", "In -2.078 -1.199 3.389", "In 4.157 -0.001 -0.001", "In 2.077 3.602 0.000", "In -2.080 -3.600 0.000", "In 2.080 -3.600 0.000", "In -4.158 -0.001 -0.001", "In -2.078 3.602 -0.001"]}, "run_times": ["r²SCAN relaxation of the perfect crystal, in VASP (2 atoms): 128 s on 16 vCPUs (AMD EPYC).", "r²SCAN relaxation of a fault, with single points of it and of the perfect crystal, in VASP (16 atoms): 157 s on 32 vCPUs (AMD EPYC).", "a search of a guest's sites and forms on the learned potential PET-MAD (192 atoms): 105 s on 16 vCPUs (AMD EPYC).", "r²SCAN runs of the wide cell without a guest, in VASP, 2 runs (192 atoms): 582 to 2,124 s each on 32 vCPUs (AMD EPYC).", "r²SCAN relaxation and single point of a guest at one site, in VASP, 5 runs (192 atoms): 1,853 to 2,377 s each on 32 vCPUs (AMD EPYC, Intel Xeon).", "HSE06 single points on r²SCAN's structures, in VASP, 4 runs (192 atoms): 2,211 to 4,028 s each on 32 vCPUs (AMD EPYC).", "PBEsol search for the perfect crystal's volume, in VASP (2 atoms): 20 s on 16 vCPUs (AMD EPYC).", "PBEsol single points on r²SCAN's structures, in VASP, 4 runs (192 atoms): 274 to 400 s each on 32 vCPUs (AMD EPYC, Intel Xeon)."]}